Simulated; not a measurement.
{"formula": "Nb2S9", "space_group": "P-1", "property": "band gap", "method": {"name": "HSE06, without phonons or spin–orbit coupling, but for the values that name the coupling", "program": "dft", "known_error": "In our tests on 150 semiconductors to which it gave 1 to 4 eV, HSE06 missed the measured gap by 0.3 eV on average, and was up to about 1 eV too narrow in ionic ones."}, "notes": ["HSE06's band edges were sought on its k-mesh, at points where the ground state's bands lie at or near their edges, and where its own levels pointed to a narrower gap. So a place that symmetry doesn't fix is usually taken from those bands, and is only rough.", "Coordinates of k are in the reciprocal axes of the conventional cell."], "values": {"band_gap_eV": 2.04, "gap_type": "indirect", "valence_top_at": "zone-boundary point k = (0, 0.5, −0.5)", "conduction_bottom_at": "near k = (0.37, 0.41, 0.3)", "least_direct_gap_eV": 2.08, "least_direct_gap_at": "zone-boundary point k = (0, 0.5, −0.5)", "band_gap_with_spin_orbit_eV": 2.04}, "structure": {"cell": {"a": 7.793, "b": 8.143, "c": 7.886, "alpha": 98.66, "beta": 91.12, "gamma": 94.31}, "sites": [["Nb", "2i", 0.0921, 0.1371, 0.1006], ["Nb", "2i", 0.4133, 0.3958, 0.3591], ["S", "2i", 0.0087, 0.5847, 0.7934], ["S", "2i", 0.0323, 0.8592, 0.1928], ["S", "2i", 0.0916, 0.3104, 0.4102], ["S", "2i", 0.1781, 0.0031, 0.8114], ["S", "2i", 0.2301, 0.4304, 0.084], ["S", "2i", 0.3503, 0.6933, 0.4632], ["S", "2i", 0.3978, 0.0927, 0.2061], ["S", "2i", 0.4258, 0.3343, 0.6635], ["S", "2i", 0.4398, 0.7371, 0.8947]], "relaxed_in": "r²SCAN+rVV10", "starting_structure": "a guess, made by putting other elements into another crystal's structure, and relaxing or resizing it with learned potentials"}, "ground_state": {"method": "r²SCAN+rVV10", "program": "dft", "energy_above_hull_meV_per_atom": 26, "band_gap_eV": 1.33, "magnetic_order": "none"}, "notes_on_the_results": {"notes": ["Spin–orbit coupling doesn't change the gap in r²SCAN on this structure, and so is taken not to change HSE06's."]}, "run_times": {"this_property": ["HSE06 single point with band energies (22 atoms, 36 k-points, bands at 3 k-points): 42 s on 32 vCPUs (Intel Xeon).", "r²SCAN single point (22 atoms, 3×3×3 k-mesh): 8 s on 4 vCPUs (AMD EPYC).", "r²SCAN single point (22 atoms, 90 k-points): 12 s on 16 vCPUs (AMD EPYC).", "r²SCAN single point with band energies, 3 runs (22 atoms, 3×3×3 k-mesh): from 7 s (bands at 15 k-points) to 18 s (bands at 107 k-points) on 16 vCPUs (AMD EPYC), summing to 35 s.", "r²SCAN+SOC single point with band energies (22 atoms, 3×3×3 k-mesh, with a search for the band edges over many further k-points): 29 s on 16 vCPUs (AMD EPYC).", "Together these used 43 vCPU-minutes.", "Of these, the runs added for a study of the band edges with spin–orbit coupling (methods run: r²SCAN, r²SCAN+SOC) used 21 vCPU-minutes.", "A calculation may also rest on runs that weren't added for it."]}}